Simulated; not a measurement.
{"material": "Pmc2₁ InGaN₂(010) [wurtzite (10-10)] on Pmc2₁ AlGaN₂(100) [wurtzite (11-20)]", "family": "junctions of semiconductors and insulators", "design": {"substrate": "AlGaN2", "film": "InGaN2", "fit": 1}, "method": "One abrupt interface between two stoichiometric slabs in vacuum, at 0 K, with the film strained to the substrate. Indices are on the axes of each space group's standard setting. Each crystal was relaxed beforehand in r²SCAN+rVV10 in VASP. The learned potential PET-MAD ranked its faces and endings, and with D3 chose the arrangement, and but for magnetic metals and some other magnets set the film's thinning and inner displacements and each slab's far face, which DFT holds as they are. r²SCAN+rVV10 in our DFT code (PAW, 480 eV, dipole correction) relaxed up to 6 Å on each side of the interface, and the same atoms of each slab alone, for up to three pairs of endings. The values are those of the pair with the highest work of separation less the cost of its two cuts, which is the potential's less what the bare slabs gain in DFT. Band edges are those of the unstrained bulk crystals in HSE06, plus any spin–orbit shift from r²SCAN in VASP, lined up by the atoms' potentials in each slab's middle, and followed to the interface along any field there.", "check_against_measurements": {"summary": "The valence offsets were compared with published measurements on 103 pairs, whatever face was measured, and the conduction offsets on 40, many of them derived from measured gaps. They were 0.91 and 0.93 eV off (root mean square). Half of the valence offsets were within 0.38 eV, but 19 missed by over 1 eV, and the worst by 3.9 eV. Sorted afterwards, those with a face that is said to be made neutral by a partly filled plane, or with a warning of a field, did no better than predicting no change, and those with a gap of over 6 eV were about 1.2 eV off. The work and the dipole are unchecked. About a fifth of the library was added after this comparison: most of its magnets, ordered alloys and semimetals, every crystal of over 24 atoms, and those with Pr, Nd or a noble gas.", "properties": {"valence offset": {"bar": "missed, with a mean error in a change of 0.92 eV, against a bar of 0.35 and 1.76 for predicting no change", "least_change_taken_as_resolved": "0.95 eV"}, "conduction offset": {"bar": "missed, with a mean error in a change of 0.70 eV, against a bar of 0.35 and 1.42 for predicting no change", "least_change_taken_as_resolved": "0.95 eV"}}}, "warnings": ["Under this face, AlGaN₂'s ordered cell has planes with unlike shares of Ga and Al, where a random alloy's are alike. So its bare levels and the values belong to this ordering and ending, and needn't be the alloy's.", "Under this face, InGaN₂'s ordered cell has planes with unlike shares of In and Ga, where a random alloy's are alike. So its bare levels and the values belong to this ordering and ending, and needn't be the alloy's.", "AlGaN₂ is a small ordered cell, which stands for a crystal whose mixed atoms are usually disordered. Its gap and band edges may differ from a random one's by a few tenths of an eV.", "InGaN₂ is a small ordered cell, which stands for a crystal whose mixed atoms are usually disordered. Its gap and band edges may differ from a random one's by a few tenths of an eV.", "Nothing tests how far the two crystals would react in time, or whether this interface could be grown. Other faces, endings or oxygen contents can give very different values."], "substrate": {"formula": "AlGaN2", "space_group": "Pmc2_1", "lattice_lengths_A": [3.141, 5.435, 5.088], "face": "(100)", "cells_in_the_ending": 1, "outer_planes_before_relaxing": "Al₂N₂, Ga₂N₂ at 1.6 Å", "on_the_relaxed_bare_face": "each element's outermost atom lies at a depth of 0.0 Å for N, 0.2 Å for Al and 1.5 Å for Ga", "hse06_gap_eV": 4.39, "r2scan_rvv10_gap_without_spin_orbit_coupling_eV": 3.55, "spin_orbit_coupling_included": true, "bare_ionisation_energy_eV": 6.69, "bare_electron_affinity_eV": 2.3}, "film": {"formula": "InGaN2", "space_group": "Pmc2_1", "lattice_lengths_A": [3.341, 5.848, 5.45], "face": "(010)", "cells_in_the_ending": 1, "outer_planes_before_relaxing": "GaN, InN at 1.0 Å", "on_the_relaxed_bare_face": "each element's outermost atom lies at a depth of 0.0 Å for N, 0.4 Å for Ga and 0.9 Å for In", "note": "The lattice lengths are the unstrained crystal's, and the bare levels the strained film's.", "hse06_gap_eV": 1.59, "r2scan_rvv10_gap_without_spin_orbit_coupling_eV": 0.82, "spin_orbit_coupling_included": true, "bare_ionisation_energy_eV": 6.53, "bare_electron_affinity_eV": 4.93}, "fit": "3 cells of InGaN₂(010) on 2 of AlGaN₂(100), with [001] along [010], in 55.3 Å² and 192 atoms; the film is strained by +1.5% and −0.3% in the plane and −0.5% along its normal", "values": {"valence_offset_eV": 0.43, "conduction_offset_eV": -2.36, "work_of_separation_J_per_m2": 2.03, "shortest_distance_across_A": 1.56, "interface_dipole_eV": 0.27, "alignment": "straddling (type I), with the lower conduction edge in InGaN₂ and the higher valence edge in InGaN₂"}, "standard_errors": {}, "definitions": {"valence_offset_eV": "The film's valence edge less the substrate's.", "conduction_offset_eV": "The film's conduction edge less the substrate's.", "work_of_separation_J_per_m2": "The energy to part the interface into two relaxed slabs, with the film still strained.", "shortest_distance_across_A": "The shortest distance between an atom of the substrate and one of the film.", "interface_dipole_eV": "How far joining raises the film's levels against the substrate's, from where a common vacuum level puts them."}, "search": ["the learned potential PET-MAD, with D3's dispersion, relaxed 32 placings of 4 pairs of endings, and has a work of separation of 2.06 J/m² for this one", "AlGaN₂ ends, before relaxing and in one cell of its face, in Al₂N₂, Ga₂N₂ at 1.6 Å", "InGaN₂ ends, before relaxing and in one cell of its face, in GaN, InN at 1.0 Å", "AlGaN₂'s indices are on its ordered cell's axes, and its (100) is the (11-20) face of its parent wurtzite", "InGaN₂'s indices are on its ordered cell's axes, and its (010) is the (10-10) face of its parent wurtzite"], "other_endings": ["in the same DFT with AlGaN₂ ending in Ga₂N₂, Al₂N₂ at 1.6 Å, which ranks 0.11 J/m² behind: valence offset +0.73 eV, conduction offset −2.07 eV, dipole +0.28 eV and work of separation 1.92 J/m², with a bare ionisation energy of 6.97 eV for AlGaN₂ and N–N nearest across (its joined cell's furthest atom, of In, moved 0.43 Å)", "in the same DFT with InGaN₂ ending in InN, GaN at 1.0 Å, GaN at 2.8 Å, which ranks 0.12 J/m² behind: valence offset +1.00 eV, conduction offset −1.80 eV, dipole +0.12 eV and work of separation 1.86 J/m², with a bare ionisation energy of 5.81 eV for InGaN₂ and N–N nearest across (its joined cell's furthest atom, of Al, moved 0.43 Å)"], "bonding": "shortest distance across 1.56 Å (N–N, the film's atom first); contacts within 1.17 times their covalent radii and 0.7 Å of both atoms' shortest: N–N 1.8 per nm² at 1.56 Å, N–Al 5.4 per nm² at 1.88–2.14 Å, Ga–N 3.6 per nm² at 1.96–2.02 Å, Ga–Al 3.6 per nm² at 2.32–2.65 Å, In–N 1.8 per nm² at 2.40 Å", "structure": {"cell_A": [[0.0, 5.435, 0.0], [-10.175, 0.0, 0.0], [0.0, 0.0, 53.76]], "symbols": "Ga Ga N N Al Al N N Ga Ga N N Al Al N N Ga Ga N N Al Al N N Ga Ga N N Al Al N N Ga Ga N N Al Al N N Ga Ga N N Al Al N N Ga Ga N N Al Al N N Ga Ga N N Al Al N N Ga Ga N N Al Al N N Ga Ga N N Al Al N N Ga Ga N N Al Al N N Ga Ga N N Al Al N N N Ga N In In N Ga N N Ga N In In N Ga N N Ga N In In N Ga N N Ga N In In N Ga N N Ga N In In N Ga N N Ga N In In N Ga N N Ga N In In N Ga N N Ga N In In N Ga N N Ga N In In N Ga N N Ga N In In N Ga N N Ga N In In N Ga N N Ga N In In N Ga N", "substrate_atoms": 96, "positions_from_the_learned_potential_A": [[-0.12, 4.7, 6.87], [-2.66, 0.74, 6.87], [-1.93, 4.48, 6.69], [-4.47, 0.95, 6.69], [-2.54, 3.6, 8.2], [-10.17, 1.84, 8.2], [-4.43, 3.59, 8.23], [-1.88, 1.85, 8.22], [-0.0, 4.53, 9.83], [-2.55, 0.91, 9.82], [-1.97, 4.48, 9.8], [-4.51, 0.95, 9.8], [-2.55, 3.62, 11.38], [-0.0, 1.82, 11.38], [-4.44, 3.58, 11.38], [-1.89, 1.85, 11.37], [-0.0, 4.52, 12.94], [-2.55, 0.92, 12.94], [-1.96, 4.49, 12.94], [-4.51, 0.94, 12.94], [-2.54, 3.62, 14.51], [-0.0, 1.82, 14.51], [-4.43, 3.58, 14.51], [-1.89, 1.85, 14.51], [-0.0, 4.52, 16.09], [-2.55, 0.92, 16.09], [-1.96, 4.49, 16.09], [-4.51, 0.94, 16.09], [-2.54, 3.62, 17.66], [-0.0, 1.82, 17.66], [-4.43, 3.58, 17.66], [-1.89, 1.85, 17.66], [-0.0, 4.52, 19.2], [-2.54, 0.91, 19.22], [-1.97, 4.49, 19.23], [-4.5, 0.95, 19.22], [-2.55, 3.61, 20.79], [-10.17, 1.81, 20.77], [-4.45, 3.61, 20.85], [-1.89, 1.84, 20.81], [-0.03, 4.49, 22.3], [-2.54, 0.89, 22.38], [-1.98, 4.47, 22.35], [-4.5, 1.0, 22.35], [-2.32, 3.57, 23.94], [-10.13, 1.81, 23.82], [-4.32, 3.64, 24.12], [-1.82, 1.75, 23.94], [-5.21, 4.7, 6.87], [-7.75, 0.74, 6.87], [-7.02, 4.48, 6.69], [-9.56, 0.95, 6.69], [-7.63, 3.6, 8.2], [-5.08, 1.84, 8.2], [-9.52, 3.59, 8.23], [-6.97, 1.85, 8.22], [-5.09, 4.53, 9.83], [-7.63, 0.91, 9.82], [-7.05, 4.48, 9.8], [-9.6, 0.95, 9.8], [-7.63, 3.62, 11.38], [-5.09, 1.82, 11.38], [-9.53, 3.58, 11.38], [-6.98, 1.85, 11.37], [-5.09, 4.52, 12.94], [-7.63, 0.92, 12.94], [-7.05, 4.49, 12.94], [-9.6, 0.94, 12.94], [-7.63, 3.62, 14.51], [-5.09, 1.82, 14.51], [-9.52, 3.58, 14.51], [-6.98, 1.85, 14.51], [-5.09, 4.52, 16.09], [-7.63, 0.92, 16.09], [-7.05, 4.49, 16.09], [-9.6, 0.94, 16.09], [-7.63, 3.62, 17.66], [-5.09, 1.82, 17.66], [-9.52, 3.58, 17.66], [-6.98, 1.85, 17.66], [-5.08, 4.53, 19.23], [-7.63, 0.91, 19.21], [-7.04, 4.5, 19.23], [-9.59, 0.93, 19.21], [-7.62, 3.62, 20.79], [-5.09, 1.84, 20.76], [-9.51, 3.57, 20.74], [-6.97, 1.85, 20.79], [-5.08, 4.58, 22.43], [-7.64, 0.9, 22.33], [-7.02, 4.49, 22.39], [-9.57, 0.88, 22.32], [-7.79, 3.62, 23.87], [-5.18, 1.93, 23.8], [-9.59, 3.5, 23.75], [-7.07, 1.86, 23.94], [-1.28, 1.61, 47.07], [-1.29, 3.38, 46.72], [-9.76, 4.13, 46.16], [-9.76, 0.85, 46.15], [-9.76, 3.52, 44.0], [-9.76, 1.36, 43.98], [-1.28, 0.83, 43.1], [-1.28, 4.31, 43.0], [-1.28, 1.59, 41.31], [-1.28, 3.54, 41.22], [-9.76, 4.09, 40.33], [-9.76, 0.83, 40.26], [-9.76, 3.54, 38.23], [-9.76, 1.37, 38.16], [-1.28, 0.82, 37.27], [-1.28, 4.31, 37.18], [-1.28, 1.59, 35.49], [-1.28, 3.54, 35.4], [-9.76, 4.09, 34.51], [-9.76, 0.83, 34.43], [-9.76, 3.54, 32.41], [-9.76, 1.37, 32.34], [-1.28, 0.82, 31.45], [-1.28, 4.31, 31.36], [-1.2, 1.59, 29.63], [-1.22, 3.55, 29.56], [-9.77, 4.08, 28.46], [-9.76, 0.83, 28.44], [-9.79, 3.69, 26.12], [-9.76, 1.42, 25.89], [-1.59, 0.77, 25.6], [-1.61, 4.32, 25.52], [-4.67, 1.61, 47.07], [-4.68, 3.38, 46.72], [-2.98, 4.13, 46.16], [-2.98, 0.85, 46.15], [-2.98, 3.52, 44.0], [-2.98, 1.36, 43.98], [-4.67, 0.83, 43.1], [-4.68, 4.31, 43.0], [-4.67, 1.59, 41.31], [-4.67, 3.54, 41.22], [-2.98, 4.09, 40.33], [-2.98, 0.83, 40.26], [-2.98, 3.54, 38.23], [-2.98, 1.37, 38.16], [-4.67, 0.82, 37.27], [-4.67, 4.31, 37.18], [-4.67, 1.59, 35.49], [-4.67, 3.54, 35.4], [-2.98, 4.09, 34.51], [-2.98, 0.83, 34.43], [-2.98, 3.54, 32.41], [-2.98, 1.37, 32.34], [-4.67, 0.82, 31.45], [-4.67, 4.31, 31.36], [-4.68, 1.59, 29.7], [-4.69, 3.51, 29.63], [-2.99, 4.07, 28.81], [-2.96, 0.78, 28.78], [-3.03, 3.47, 26.81], [-3.04, 1.32, 26.72], [-4.64, 0.7, 25.79], [-4.64, 4.17, 25.5], [-8.07, 1.61, 47.07], [-8.07, 3.38, 46.72], [-6.37, 4.13, 46.16], [-6.37, 0.85, 46.15], [-6.37, 3.52, 44.0], [-6.37, 1.36, 43.98], [-8.07, 0.83, 43.1], [-8.07, 4.31, 43.0], [-8.07, 1.59, 41.31], [-8.07, 3.54, 41.22], [-6.37, 4.09, 40.33], [-6.37, 0.83, 40.26], [-6.37, 3.54, 38.23], [-6.37, 1.37, 38.16], [-8.07, 0.82, 37.27], [-8.07, 4.31, 37.18], [-8.07, 1.59, 35.49], [-8.07, 3.54, 35.4], [-6.37, 4.09, 34.51], [-6.37, 0.83, 34.43], [-6.37, 3.54, 32.41], [-6.37, 1.37, 32.34], [-8.07, 0.82, 31.45], [-8.07, 4.31, 31.36], [-8.14, 1.6, 29.63], [-8.12, 3.55, 29.54], [-6.36, 4.07, 28.74], [-6.39, 0.78, 28.75], [-6.34, 3.48, 26.7], [-6.29, 1.33, 26.71], [-7.77, 0.87, 25.55], [-7.81, 4.41, 25.56]], "relaxed_positions_A": [[-0.12, 4.7, 6.87], [-2.66, 0.74, 6.87], [-1.93, 4.48, 6.69], [-4.47, 0.95, 6.69], [-2.54, 3.6, 8.2], [-10.17, 1.84, 8.2], [-4.43, 3.59, 8.23], [-1.88, 1.85, 8.22], [-0.0, 4.53, 9.83], [-2.55, 0.91, 9.82], [-1.97, 4.48, 9.8], [-4.51, 0.95, 9.8], [-2.55, 3.62, 11.38], [-0.0, 1.82, 11.38], [-4.44, 3.58, 11.38], [-1.89, 1.85, 11.37], [-0.0, 4.52, 12.94], [-2.55, 0.92, 12.94], [-1.96, 4.49, 12.94], [-4.51, 0.94, 12.94], [-2.54, 3.62, 14.51], [-0.0, 1.82, 14.51], [-4.43, 3.58, 14.51], [-1.89, 1.85, 14.51], [-0.0, 4.52, 16.09], [-2.55, 0.92, 16.09], [-1.96, 4.49, 16.09], [-4.51, 0.94, 16.09], [-2.54, 3.62, 17.66], [-0.0, 1.82, 17.66], [-4.43, 3.58, 17.66], [-1.89, 1.85, 17.66], [-0.0, 4.51, 19.21], [-2.54, 0.91, 19.23], [-1.97, 4.49, 19.23], [-4.5, 0.95, 19.22], [-2.56, 3.6, 20.8], [-10.17, 1.8, 20.78], [-4.45, 3.62, 20.85], [-1.89, 1.84, 20.82], [-0.03, 4.48, 22.31], [-2.55, 0.88, 22.39], [-1.98, 4.46, 22.36], [-4.5, 1.01, 22.32], [-2.34, 3.56, 23.96], [-10.12, 1.8, 23.84], [-4.32, 3.65, 24.1], [-1.81, 1.74, 23.95], [-5.21, 4.7, 6.87], [-7.75, 0.74, 6.87], [-7.02, 4.48, 6.69], [-9.56, 0.95, 6.69], [-7.63, 3.6, 8.2], [-5.08, 1.84, 8.2], [-9.52, 3.59, 8.23], [-6.97, 1.85, 8.22], [-5.09, 4.53, 9.83], [-7.63, 0.91, 9.82], [-7.05, 4.48, 9.8], [-9.6, 0.95, 9.8], [-7.63, 3.62, 11.38], [-5.09, 1.82, 11.38], [-9.53, 3.58, 11.38], [-6.98, 1.85, 11.37], [-5.09, 4.52, 12.94], [-7.63, 0.92, 12.94], [-7.05, 4.49, 12.94], [-9.6, 0.94, 12.94], [-7.63, 3.62, 14.51], [-5.09, 1.82, 14.51], [-9.52, 3.58, 14.51], [-6.98, 1.85, 14.51], [-5.09, 4.52, 16.09], [-7.63, 0.92, 16.09], [-7.05, 4.49, 16.09], [-9.6, 0.94, 16.09], [-7.63, 3.62, 17.66], [-5.09, 1.82, 17.66], [-9.52, 3.58, 17.66], [-6.98, 1.85, 17.66], [-5.08, 4.53, 19.24], [-7.64, 0.91, 19.22], [-7.04, 4.5, 19.23], [-9.59, 0.93, 19.22], [-7.62, 3.62, 20.8], [-5.09, 1.84, 20.76], [-9.51, 3.56, 20.75], [-6.98, 1.85, 20.79], [-5.06, 4.59, 22.46], [-7.63, 0.9, 22.35], [-7.01, 4.49, 22.4], [-9.57, 0.87, 22.33], [-7.77, 3.6, 23.88], [-5.14, 1.9, 23.85], [-9.58, 3.49, 23.75], [-7.07, 1.85, 23.96], [-1.28, 1.56, 47.11], [-1.28, 3.33, 46.76], [-9.76, 4.08, 46.2], [-9.75, 0.8, 46.19], [-9.76, 3.47, 44.04], [-9.76, 1.31, 44.02], [-1.28, 0.78, 43.14], [-1.28, 4.27, 43.04], [-1.28, 1.54, 41.35], [-1.28, 3.49, 41.26], [-9.75, 4.04, 40.37], [-9.75, 0.78, 40.3], [-9.75, 3.5, 38.27], [-9.75, 1.32, 38.2], [-1.28, 0.77, 37.31], [-1.28, 4.26, 37.22], [-1.28, 1.54, 35.53], [-1.28, 3.49, 35.44], [-9.75, 4.04, 34.54], [-9.75, 0.78, 34.47], [-9.75, 3.5, 32.45], [-9.75, 1.32, 32.38], [-1.28, 0.77, 31.49], [-1.28, 4.26, 31.4], [-1.19, 1.55, 29.69], [-1.22, 3.5, 29.59], [-9.76, 4.05, 28.51], [-9.75, 0.8, 28.47], [-9.78, 3.67, 26.13], [-9.75, 1.4, 25.91], [-1.6, 0.75, 25.63], [-1.59, 4.29, 25.54], [-4.67, 1.56, 47.11], [-4.67, 3.33, 46.76], [-2.97, 4.08, 46.2], [-2.97, 0.8, 46.19], [-2.97, 3.47, 44.04], [-2.97, 1.31, 44.02], [-4.67, 0.78, 43.14], [-4.67, 4.27, 43.04], [-4.67, 1.54, 41.35], [-4.67, 3.49, 41.26], [-2.97, 4.04, 40.37], [-2.97, 0.78, 40.3], [-2.97, 3.5, 38.27], [-2.97, 1.32, 38.2], [-4.67, 0.77, 37.31], [-4.67, 4.26, 37.22], [-4.67, 1.54, 35.53], [-4.67, 3.49, 35.44], [-2.97, 4.04, 34.54], [-2.97, 0.78, 34.47], [-2.97, 3.5, 32.45], [-2.97, 1.32, 32.38], [-4.67, 0.77, 31.49], [-4.67, 4.26, 31.4], [-4.67, 1.54, 29.75], [-4.68, 3.46, 29.66], [-2.98, 4.02, 28.85], [-2.96, 0.74, 28.81], [-3.03, 3.43, 26.82], [-3.01, 1.29, 26.79], [-4.62, 0.7, 25.77], [-4.63, 4.15, 25.54], [-8.06, 1.56, 47.11], [-8.06, 3.33, 46.76], [-6.37, 4.08, 46.2], [-6.36, 0.8, 46.19], [-6.37, 3.47, 44.04], [-6.36, 1.31, 44.02], [-8.06, 0.78, 43.14], [-8.06, 4.27, 43.04], [-8.06, 1.54, 41.35], [-8.06, 3.49, 41.26], [-6.36, 4.04, 40.37], [-6.36, 0.78, 40.3], [-6.36, 3.5, 38.27], [-6.36, 1.32, 38.2], [-8.06, 0.77, 37.31], [-8.06, 4.26, 37.22], [-8.06, 1.54, 35.53], [-8.06, 3.49, 35.44], [-6.36, 4.04, 34.54], [-6.36, 0.78, 34.47], [-6.36, 3.5, 32.45], [-6.36, 1.32, 32.38], [-8.06, 0.77, 31.49], [-8.06, 4.26, 31.4], [-8.14, 1.55, 29.69], [-8.1, 3.5, 29.57], [-6.35, 4.02, 28.78], [-6.39, 0.74, 28.78], [-6.31, 3.45, 26.71], [-6.31, 1.31, 26.77], [-7.75, 0.85, 25.57], [-7.81, 4.38, 25.59]], "largest_force_eV_per_A": 0.062}, "run_times": ["structure search with the learned potential PET-MAD and D3 (192 atoms): 456 s on 16 vCPUs (AMD EPYC).", "r²SCAN+rVV10 potentials and edges of a bulk crystal in our DFT code, 2 runs (8 atoms): 4 to 5 s each on 16 vCPUs (AMD EPYC).", "HSE06 band edges of a bulk crystal in our DFT code, 2 runs (8 atoms): 7 to 22 s each on 16 vCPUs (AMD EPYC).", "r²SCAN+rVV10 relaxation of a slab in our DFT code, 7 runs (96 to 192 atoms): 48 to 808 s each on 16 vCPUs (AMD EPYC).", "r²SCAN+rVV10 single point of a slab in our DFT code, 7 runs (96 to 192 atoms): 21 to 177 s each on 16 vCPUs (AMD EPYC)."]}